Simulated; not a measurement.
{"formula": "Cs2ZrSb2", "space_group": "Ibam", "property": "effective masses", "method": {"name": "r²SCAN+rVV10 without spin–orbit coupling or phonons, as the bare bands' conductivity masses, averaged over each edge's carriers at 300 K", "program": "The DFT code and BoltzTraP2 26.3.1", "known_error": "In our tests against HSE06 with spin–orbit coupling, r²SCAN's mean masses were 8% off for the electrons of 12 semiconductors and 13% off for the holes of nine, which were mostly too light."}, "notes": ["A carrier's mass is the harmonic mean over directions.", "The distance to the next band is the least at one k-point, among the states within 0.1 eV of the edge.", "Coordinates of k are in the reciprocal axes of the conventional cell.", "The remaining notes are on the crystal's structure and ground state.", "Without spin–orbit coupling, a narrow gap in r²SCAN+rVV10 of a compound of Sb, Te, Hg or Tl can be too wide as well as too narrow."], "values": {"electron_mass_mₑ": 2.8, "electron_masses_by_direction_mₑ": {"along c": 1.7, "along a": 2.2, "along b": 25}, "electron_density_of_states_mass_mₑ": 4.2, "effective_density_of_conduction_states_at_300_K_per_cm3": 2.2e+20, "conduction_bottom_at": "near k = (0.55, 0, 0)", "distance_to_the_next_conduction_band_eV": 0.0, "hole_mass_mₑ": 0.38, "hole_masses_by_direction_mₑ": {"along c": 0.16, "along b": 0.94, "along a": 3.0}, "hole_density_of_states_mass_mₑ": 0.69, "effective_density_of_valence_states_at_300_K_per_cm3": 1.4e+19, "valence_top_at": "zone-boundary point k = (0, 1, 0)", "distance_to_the_next_valence_band_eV": 0.66}, "structure": {"cell": {"a": 8.227, "b": 15.456, "c": 7.338}, "sites": [["Cs", "8j", 0.1497, 0.3485, 0], ["Zr", "4a", 0, 0, 0.25], ["Sb", "8j", 0.182, 0.0992, 0]], "relaxed_in": "r²SCAN+rVV10", "starting_structure": "a guess, made by putting other elements into another crystal's structure, and relaxing or resizing it with learned potentials"}, "ground_state": {"method": "r²SCAN+rVV10", "program": "dft", "energy_above_hull_meV_per_atom": 28, "magnetic_order": "none"}, "run_times": {"this_property": ["r²SCAN+rVV10 single point with band energies, 6 runs (10 atoms, 48 k-points): from 10 s (bands at 30 k-points) to 34 s (bands at 320 k-points) on 16 vCPUs, summing to 2.2 min.", "r²SCAN+rVV10 single point with band energies (10 atoms, 48 k-points, bands at 1 k-point): 18 s on 4 vCPUs (Intel Xeon).", "BoltzTraP2, band interpolation and Boltzmann transport (10 atoms, 4 bands, 670 irreducible k-points): 14 s on 4 vCPUs (AMD EPYC).", "Together these used 37 vCPU-minutes."]}}